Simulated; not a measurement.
{"material": "PtBi", "structure_type": "space group P6_3/mmc", "space_group": "P6_3/mmc (194)", "method": "Plane-wave PAW DFT, on a perfect, fully ordered crystal. r²SCAN, PBEsol and RPBE each relaxed it at 0 K within its space group, and searched its primitive cell for a lower electronic or magnetic state. Each keeps its own lattice. The main method is r²SCAN, whose lattice and moments any further method takes, with no such search. Spin–orbit coupling is left out unless it's named. The values are thermal means at 295 K over the interpolated bands' Fermi surface, of both spins. ρλ is the resistivity times the mean free path if every state has the same path, and at equal specularity and reflection a lower one usually means that walls and grain boundaries cost less. Its mean is that of the mean conductivity. The ballistic conductance is per area of the named plane. Sheets are counted in the double-zone scheme where the space group sticks bands together. A separate HSE06 run did search for a lower state, and the doubts give its result. These values have no lab check of their own.", "conventional_cell_by_method": {"r²SCAN": {"a_A": 4.3787, "c_A": 5.5443}, "PBEsol": {"a_A": 4.361, "c_A": 5.492}, "RPBE": {"a_A": 4.4612, "c_A": 5.6152}}, "primitive_cell_in_r²SCAN": {"vectors_A": [[4.3787, 0.0, 0.0], [-2.1893, 3.7921, 0.0], [0.0, 0.0, 5.5443]], "fractional_sites": [["Pt", 0.0, 0.0, 0.0], ["Pt", 0.0, 0.0, 0.5], ["Bi", 0.3333, 0.6667, 0.25], ["Bi", 0.6667, 0.3333, 0.75]]}, "by_method": {"r²SCAN": {"rho_lambda_1e-16_ohm_m2": {"along a": 9.0, "along c": 12.4, "mean": 9.91}, "ballistic_conductance_1e15_S_m2": {"(0001)": 0.693, "(10-10)": 0.801, "(11-20)": 0.815, "(10-11)": 0.762, "mean over all planes": 0.757}, "area_of_both_spins_per_A2": 30.9, "mean_speed_1e5_m_s": 10.5, "states_per_eV_and_atom": 0.439}, "PBEsol": {"rho_lambda_1e-16_ohm_m2": {"along a": 8.82, "along c": 12.3, "mean": 9.75}, "ballistic_conductance_1e15_S_m2": {"(0001)": 0.703, "(10-10)": 0.815, "(11-20)": 0.831, "(10-11)": 0.774, "mean over all planes": 0.77}, "area_of_both_spins_per_A2": 31.4, "mean_speed_1e5_m_s": 10.1, "states_per_eV_and_atom": 0.453}, "RPBE": {"rho_lambda_1e-16_ohm_m2": {"along a": 9.17, "along c": 12.9, "mean": 10.2}, "ballistic_conductance_1e15_S_m2": {"(0001)": 0.669, "(10-10)": 0.783, "(11-20)": 0.799, "(10-11)": 0.742, "mean over all planes": 0.738}, "area_of_both_spins_per_A2": 30.1, "mean_speed_1e5_m_s": 9.75, "states_per_eV_and_atom": 0.484}, "r²SCAN with spin–orbit coupling": {"rho_lambda_1e-16_ohm_m2": {"along a": 9.86, "along c": 13.7, "mean": 10.9}, "ballistic_conductance_1e15_S_m2": {"(0001)": 0.622, "(10-10)": 0.723, "(11-20)": 0.742, "(10-11)": 0.693, "mean over all planes": 0.689}, "area_of_both_spins_per_A2": 28.1, "mean_speed_1e5_m_s": 9.16, "states_per_eV_and_atom": 0.455}, "LAK": {"rho_lambda_1e-16_ohm_m2": {"along a": 9.13, "along c": 12.3, "mean": 9.98}, "ballistic_conductance_1e15_S_m2": {"(0001)": 0.695, "(10-10)": 0.792, "(11-20)": 0.806, "(10-11)": 0.756, "mean over all planes": 0.751}, "area_of_both_spins_per_A2": 30.6, "mean_speed_1e5_m_s": 10.7, "states_per_eV_and_atom": 0.431}, "TASK": {"rho_lambda_1e-16_ohm_m2": {"along a": 8.98, "along c": 12.5, "mean": 9.91}, "ballistic_conductance_1e15_S_m2": {"(0001)": 0.689, "(10-10)": 0.801, "(11-20)": 0.816, "(10-11)": 0.762, "mean over all planes": 0.757}, "area_of_both_spins_per_A2": 30.9, "mean_speed_1e5_m_s": 11.2, "states_per_eV_and_atom": 0.411}, "HSE06": {"rho_lambda_1e-16_ohm_m2": {"along a": 8.86, "along c": 12.7, "mean": 9.86}, "ballistic_conductance_1e15_S_m2": {"(0001)": 0.682, "(10-10)": 0.81, "(11-20)": 0.824, "(10-11)": 0.766, "mean over all planes": 0.76}, "area_of_both_spins_per_A2": 31.0, "mean_speed_1e5_m_s": 11.8, "states_per_eV_and_atom": 0.393}}, "mean_rho_lambda": {"range_across_methods_as_percent_of_their_mean": 11.0, "over_copper's_in_the_same_functional": {"r²SCAN": 1.51, "PBEsol": 1.49, "RPBE": 1.47, "r²SCAN with spin–orbit coupling": 1.65, "LAK": 1.51, "TASK": 1.51, "HSE06": 1.5}}, "sheets_in_r²SCAN_at_0_K_with_at_least_1_percent_of_the_area": [{"copies": 1, "form": "open", "percent_of_the_area": 62.0, "mean_speed_1e5_m_s": 11.1}, {"copies": 3, "form": "closed, around electrons", "percent_of_the_area": 29.0, "mean_speed_1e5_m_s": 9.85}, {"copies": 1, "form": "closed, around holes", "percent_of_the_area": 7.0, "mean_speed_1e5_m_s": 7.53}, {"copies": 1, "form": "closed, around holes", "percent_of_the_area": 1.8, "mean_speed_1e5_m_s": 11.7}], "percent_of_the_projected_states_within_0.1_eV_of_the_Fermi_level_in_r²SCAN": {"Pt s": 3, "Pt p": 3, "Pt d": 38, "Bi s": 5, "Bi p": 50}, "notes_on_the_results": {"doubts": ["In HSE06 the program warned of a possible lower state, with a gap or unpaired spins, though true metals can get that warning too. A search of the primitive cell found none."]}, "run_times": ["r²SCAN relaxation of the crystal, with a search for lower electronic states, in the DFT code (4 atoms): 46 s on 32 vCPUs (AMD EPYC).", "PBEsol relaxation of the crystal, with a search for lower electronic states, in the DFT code (4 atoms): 34 s on 32 vCPUs (AMD EPYC 9755).", "RPBE relaxation of the crystal, with a search for lower electronic states, in the DFT code (4 atoms): 31 s on 32 vCPUs (Intel Xeon).", "r²SCAN Fermi surface, in the DFT code (4 atoms): 23 s on 16 vCPUs (AMD EPYC 9755).", "PBEsol Fermi surface, in the DFT code (4 atoms): 23 s on 16 vCPUs (Intel Xeon).", "RPBE Fermi surface, in the DFT code (4 atoms): 26 s on 16 vCPUs (Intel Xeon).", "r²SCAN with spin–orbit coupling Fermi surface, in the DFT code (4 atoms): 38 s on 16 vCPUs (Intel Xeon).", "LAK Fermi surface, in the DFT code (4 atoms): 21 s on 16 vCPUs (AMD EPYC 9755).", "TASK Fermi surface, in the DFT code (4 atoms): 8 s on 16 vCPUs (AMD EPYC).", "HSE06 Fermi surface, in the DFT code (4 atoms): 15 s on 16 vCPUs (AMD EPYC).", "HSE06 Fermi surface after a search for lower electronic states, in the DFT code (4 atoms): 79 s on 16 vCPUs (AMD EPYC)."]}